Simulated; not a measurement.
{"reaction": "NbF5 + SiH2Cl2 → NbClF4 + SiH2ClF", "what": "Exchange of ligands in the gas: F on Nb changes places with Cl on the Si of SiH2Cl2.", "about": "One reaction of two uncharged molecules in the gas. The first is a precursor for atomic layer or chemical vapour deposition, a fragment of one or the product of its earlier exchanges, and the other a co-reactant, etchant, by-product or radical that it may meet. Such reactions run where doses overlap, and are only analogues of those on a surface. The reaction was listed by rule, so the same pair may react faster in another way, and its molecules may never have been made. Each is taken as a monomer, though some, such as BH3 and many of Al's, dimerise. Formulas show which atoms are joined, and no multiple bonds.", "method": {"program": "PySCF 2.15.1, in Gaussian basis sets with density fitting. Elements beyond Kr have scalar-relativistic core potentials, and lighter ones no relativity.", "search": "The learned potential OrbMol-v2 searched each molecule's shapes, conformers and spins. It sought the path from random guesses with the bonds half made, and by drawing the free molecules together, and followed each saddle down on both sides. Isomers of one complex are taken to interconvert freely.", "structures": "The lowest few forms of each molecule and the lowest path's saddles were relaxed in ωB97X-D3(BJ), in def2-TZVP with def2-SVP on C and H. So were that path's intermediates, and the reactants' complex and the deepest one where the potential binds them by over 34 kJ/mol, in one whole spin. That functional also gave the harmonic vibrations (by finite differences), the dipoles, the Mayer bond orders and the Hirshfeld charges, whose free atoms are spherical, spin-restricted Hartree–Fock ones.", "energies": "Single points on those structures in def2-TZVPD, with no counterpoise correction. ωB97M-V is the main method, and each molecule has the spin that is lowest in it. Open shells are unrestricted, and so is a singlet saddle, pair's complex or molecule with a partly filled d shell, where ωB97X-D3(BJ) finds that lower. Those states were tested for stability only in that functional, from which the others start. The d⁰ molecules of Cr, Ru and Os were tested too, unless a doubt says otherwise, but are taken as open shells only where all four functionals prefer that by 8 kJ/mol or more, since exact exchange favours it. Other singlet molecules are restricted and untested. r²SCAN has no exact exchange, and usually puts barriers too low. Spin–orbit coupling is left out, but for the levels of free O, OH and halogen atoms, which are from separate first-order PBE0 runs in our DFT code.", "CCSD(T)": "On restricted Hartree–Fock orbitals with a frozen core, in def2-TZVPP, plus MP2's change on going to def2-QZVPP. It isn't extrapolated to a complete basis. Transition metals' outer s and p shells, and the d shells of Ga to Br and In to I, are correlated in these valence bases with no counterpoise correction, which overbinds their saddles and complexes (by up to 26 kJ/mol, or 39%, in a few tests in MP2).", "thermal_terms": "Ideal gases at 1 bar, of rigid rotors with unscaled harmonic vibrations, each in one conformer. The entropy of modes under about 100 cm⁻¹ is damped by Grimme's formula. All the methods share these terms.", "rates": "Transition-state theory from the free reactants over each saddle, with Eckart's tunnelling. That is in series with their meeting, as hard spheres 5 Å across, and with the products' parting, by detailed balance with such a meeting (or for a single product, with its falling apart at kT/h). They're forward rates, in the limit of high pressure, with any complex in a steady state. An error of 10 kJ/mol changes one eightfold at 300 °C. The shared entropies' error can be tenfold too, and isn't in the spread."}, "known_errors": ["Against measurements on small molecules, ωB97M-V missed three of our five marks. Its reaction enthalpies are off by 7 kJ/mol on average (8%) in 27 cases with no transition metal, which passed, and by 20 (24%) in 14 with one, which missed. Its 16 rates of abstraction are off threefold on average, which passed. Its 12 other rates are off twentyfold, and their changes between like cases by 106%, which missed. The worst are its only two of transition metals: Ti(NMe2)4 with NH3 is ten million times too slow, for no known reason, and Fe(CO)4 with H2, which changes spin, 20,000 times too fast. Its 20 activation energies are off by 7 kJ/mol (42%), which missed. In that order CCSD(T), which lacks that Ti case, is off by 6%, 16%, elevenfold, eightfold and 21%. Four more cases have no calculated rate. Nearly all the rates are of silanes and germanes, and none is of Mo, W, Ru, Rh or Ir, nor of an exchange between centres, a silylation, an addition to an oxo or a transfer of O.", "In 47 random cases with a rate, most of them small, a separate search from other random starts gave one over ten times higher in 1 (2%), by 300,000 times, and over ten times lower in 2.", "DFT refines only the potential's lowest saddle for a stage, unless that fails. "], "molecules": {"NbF5": {"spin": "singlet", "reacting_bonds": ["Nb–F 1.87 Å, order 0.93"], "charges_e": ["Nb +1.16"], "dipole_D": 0.01, "symmetry_number": 6}, "SiH2Cl2": {"spin": "singlet", "reacting_bonds": ["Si–Cl 2.04 Å, order 1.18"], "charges_e": ["Si +0.35"], "dipole_D": 1.23, "symmetry_number": 2}, "NbClF4": {"spin": "singlet", "reacting_bonds": ["Nb–Cl 2.25 Å, order 1.12"], "charges_e": ["Nb +1.06"], "dipole_D": 0.76, "symmetry_number": 2}, "SiH2ClF": {"spin": "singlet", "reacting_bonds": ["Si–F 1.59 Å, order 1.11"], "charges_e": ["Si +0.44"], "dipole_D": 1.38, "symmetry_number": 1}}, "reaction_enthalpy_at_298_K_kJ_mol": {"ωB97M-V": -13.1, "PW6B95-D3(BJ)": -18.3, "PBE0-D3(BJ)": -13.4, "r²SCAN-D4": -16.3, "CCSD(T)": -20.8, "range": "7.7 kJ/mol, 47% of their mean size", "signs": "agree"}, "of_which_zero_point_kJ_mol": 0.8, "reaction_entropy_at_298_K_J_mol_K": 12.8, "ωB97M-V_reaction_free_energy_at_1_bar_kJ_mol": {"100 °C": -17.8, "200 °C": -19.0, "300 °C": -20.0, "400 °C": -21.1}, "paths": [{"whole_spin": "singlet", "tries": 192, "path": "The lowest found. A lower one may exist.", "stages": [{"saddle_between": "the reactants' complex and the products' complex, by descents in DFT", "imaginary_mode_cm-1": "182i", "enthalpy_over_the_free_reactants_at_298_K_kJ_mol": {"ωB97M-V": 38.0, "PW6B95-D3(BJ)": 37.7, "PBE0-D3(BJ)": 44.8, "r²SCAN-D4": 39.9, "CCSD(T)": 39.0, "range": "7.1 kJ/mol, 18% of their mean size", "signs": "agree"}, "of_which_zero_point_kJ_mol": 3.6, "entropy_at_298_K_J_mol_K": -166.4, "parting": ["Nb–F 2.11 Å, order 0.35", "Si–Cl 2.42 Å, order 0.55"], "forming": ["Nb–Cl 2.47 Å, order 0.66", "Si–F 1.82 Å, order 0.58"], "charge_on_the_first_reactants_atoms_e": 0.0, "structure_Å": "Nb 0.00 0.00 0.00; F -0.64 -1.46 0.88; F 0.75 -0.95 -1.41; F 1.19 1.57 -0.75; F -1.40 0.58 -1.03; F -0.38 1.21 1.35; Cl 4.65 1.78 0.71; Si 2.99 1.60 -0.53; H 2.87 3.03 -0.87; H 3.33 0.67 -1.61; Cl 2.26 -0.11 1.01"}], "lowest_complexes_found": [{"what": "the products' complex", "enthalpy_over_the_free_reactants_at_298_K_kJ_mol": {"ωB97M-V": -43.6, "PW6B95-D3(BJ)": -44.9, "PBE0-D3(BJ)": -36.0, "r²SCAN-D4": -43.6, "range": "8.9 kJ/mol, 21% of their mean size", "signs": "agree"}, "entropy_at_298_K_J_mol_K": -150.2, "parting": ["Nb–F 2.35 Å, order 0.17", "Si–Cl 3.23 Å, order 0.05"], "forming": ["Nb–Cl 2.34 Å, order 1.00", "Si–F 1.65 Å, order 0.86"], "charge_on_the_first_reactants_atoms_e": -0.04}, {"what": "the reactants' complex", "enthalpy_over_the_free_reactants_at_298_K_kJ_mol": {"ωB97M-V": -25.3, "PW6B95-D3(BJ)": -24.5, "PBE0-D3(BJ)": -19.4, "r²SCAN-D4": -23.1, "range": "5.9 kJ/mol, 26% of their mean size", "signs": "agree"}, "entropy_at_298_K_J_mol_K": -146.0, "parting": ["Nb–F 1.88 Å, order 0.85", "Si–Cl 2.09 Å, order 0.96"], "forming": ["Nb–Cl 2.79 Å, order 0.35", "Si–F 2.84 Å, order 0.03"], "charge_on_the_first_reactants_atoms_e": -0.15}]}], "rates": {"°C": [100, 200, 300, 400], "log10_rate_constant_cm3_per_molecule_and_s": {"ωB97M-V": [-20.5, -19.2, -18.4, -17.7], "PW6B95-D3(BJ)": [-20.4, -19.2, -18.3, -17.7], "PBE0-D3(BJ)": [-21.4, -20.0, -19.0, -18.2], "r²SCAN-D4": [-20.7, -19.4, -18.5, -17.9], "CCSD(T)": [-20.6, -19.3, -18.4, -17.8], "range": [1.0, 0.8, 0.7, 0.5]}, "ωB97M-V_log10_chance_per_collision": [-10.9, -9.7, -8.9, -8.3], "ωB97M-V_limited_at_300_°C_by": "a saddle", "ωB97M-V_tunnelling_factor_at_the_highest_saddle": [1.0, 1.0, 1.0, 1.0]}, "run_times": ["search over shapes, conformers and spins, with the learned potential OrbMol-v2, 4 runs (5 to 6 atoms): 13 to 25 s each on 4 vCPUs (AMD EPYC, Intel Xeon).", "ωB97X-D3(BJ) relaxations and vibrations, and single points in four functionals, in PySCF, 2 runs (6 atoms): 133 to 293 s each on 8 vCPUs (AMD EPYC).", "ωB97X-D3(BJ) relaxations and vibrations, and single points in four functionals, in PySCF, 2 runs (5 atoms): 51 to 66 s each on 4 vCPUs (AMD EPYC).", "search for a reaction's path, with the learned potential OrbMol-v2, 2 runs (11 atoms): 251 to 269 s each on 16 vCPUs (AMD EPYC, Intel Xeon).", "ωB97X-D3(BJ) saddle search and vibrations, and single points in four functionals, in PySCF (11 atoms): 1,905 s on 16 vCPUs (AMD EPYC).", "ωB97X-D3(BJ) relaxation of a complex, its vibrations, and single points in four functionals, in PySCF, 2 runs (11 atoms): 876 to 935 s each on 16 vCPUs (AMD EPYC).", "CCSD(T) in a triple-zeta basis, and MP2 in that and a quadruple-zeta one, in PySCF (11 atoms): 3,506 s on 32 vCPUs (AMD EPYC).", "CCSD(T) in a triple-zeta basis, and MP2 in that and a quadruple-zeta one, in PySCF, 2 runs (6 atoms): 463 to 579 s each on 8 vCPUs (AMD EPYC).", "CCSD(T) in a triple-zeta basis, and MP2 in that and a quadruple-zeta one, in PySCF, 2 runs (5 atoms): 50 to 63 s each on 4 vCPUs (AMD EPYC)."]}